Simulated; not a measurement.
{"formula": "ZnMn3Cr8S16", "space_group": "R3m", "property": "effective masses", "method": {"name": "r²SCAN without spin–orbit coupling or phonons, as the bare bands' conductivity masses, averaged over each edge's carriers at 300 K", "program": "The DFT code and BoltzTraP2 26.3.1", "known_error": "We have no test on magnets, whose masses depend strongly on the functional."}, "notes": ["A carrier's mass is the harmonic mean over directions.", "The distance to the next band is the least at one k-point, among the states within 0.1 eV of the edge.", "A density-of-states mass is that of one band with both spins which would hold as many carriers.", "Spin–orbit coupling splits a degenerate valence top, and can make the holes' density-of-states mass lighter.", "The moments are held in their order, which a real crystal may have lost at 300 K. Another order, even of nearly the same energy, can halve or double a heavy mass.", "The calculated cell is nearly 2 copies of a smaller one. That folds the bands, so the next band can be the same one, brought from another wavevector.", "The remaining notes are on the crystal's structure and ground state.", "r²SCAN can choose the wrong magnetic order, or give one to a crystal that really has none."], "caution": "The crystal's structure or ground state is in some doubt; see the notes after the results.", "values": {"electron_mass_mₑ": 0.88, "electron_masses_by_direction_mₑ": {"in the ab plane": 0.87, "along c": 0.89}, "electron_density_of_states_mass_mₑ": 1.8, "effective_density_of_conduction_states_at_300_K_per_cm3": 6e+19, "distance_to_the_next_conduction_band_of_its_spin_eV": 0.02, "distance_to_the_conduction_bottom_of_the_other_spin_eV": 0.03, "hole_mass_mₑ": 1.0, "hole_masses_by_direction_mₑ": {"in the ab plane": 0.9, "along c": 1.3}, "hole_density_of_states_mass_mₑ": 1.5, "effective_density_of_valence_states_at_300_K_per_cm3": 4.5e+19, "distance_to_the_next_valence_band_of_its_spin_eV": 0.0, "distance_to_the_valence_top_of_the_other_spin_eV": 0.14}, "structure": {"cell": {"a": 7.123, "c": 34.903}, "sites": [["Zn", "3a", 0, 0, 0], ["Mn", "3a", 0, 0, 0.125], ["Mn", "3a", 0, 0, 0.4997], ["Mn", "3a", 0, 0, 0.6249], ["Cr", "3a", 0, 0, 0.3123], ["Cr", "3a", 0, 0, 0.8121], ["Cr", "9b", 0.167, 0.833, 0.8963], ["Cr", "9b", 0.1675, 0.8325, 0.3953], ["S", "3a", 0, 0, 0.1932], ["S", "3a", 0, 0, 0.4315], ["S", "3a", 0, 0, 0.6927], ["S", "3a", 0, 0, 0.9328], ["S", "9b", 0.1518, 0.8482, 0.2692], ["S", "9b", 0.1519, 0.8481, 0.7687], ["S", "9b", 0.1798, 0.8202, 0.0222], ["S", "9b", 0.1816, 0.8184, 0.5228]], "relaxed_in": "r²SCAN", "starting_structure": "a guess, made by putting other elements into another crystal's structure, and relaxing or resizing it with learned potentials"}, "ground_state": {"method": "r²SCAN", "program": "dft", "energy_above_hull_meV_per_atom": 1, "magnetic_order": "ferrimagnetic", "kind_of_order_is_decided_in_this_method": false}, "notes_on_the_results": {"notes": ["Two bands of one spin meet at the valence top.", "The remaining notes are on the crystal's structure and ground state.", "The magnetic order is undecided, since the lowest states are too close to rank with confidence.", "The gap depends on the order: in r²SCAN and on the same k-points, another state, with opposed spins and no net moment, has a gap that is 0.24 eV wider.", "Without a U, the gap in r²SCAN of a compound with moments on an open d shell can be several times too narrow."]}, "run_times": {"this_property": ["r²SCAN single point with band energies, 9 runs (28 atoms, 98 k-points, spin-polarised): from 33 s (bands at 16 k-points) to 4.4 min (bands at 252 k-points) on 16 vCPUs (AMD EPYC), summing to 24 min.", "BoltzTraP2, band interpolation and Boltzmann transport (28 atoms, 19 bands, 600 irreducible k-points): 15 s on 4 vCPUs (AMD EPYC).", "Together these used 6.3 vCPU-hours."]}}